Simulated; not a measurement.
{"title": "A radical breaks one of a surface atom's bonds (the etchant: H; the surface: Si(100)-(2×1), with one Br on each dimer atom; the site: 1; the bond: to *Si (a back bond); the atom's end groups: Br₃; the atom's bonds to the solid: 1; the atom that the radical attacks: the reacting one; the earlier steps: 2 × Br₂)", "sort": "a radical breaks one of a surface atom's bonds", "series": [{"series": "A radical breaks one of a surface atom's bonds (the surface: Si(100)-(2×1), with one Br on each dimer atom; the site: 1; the bond: to *Si (a back bond); the atom's end groups: Br₃; the atom's bonds to the solid: 1; the atom that the radical attacks: the reacting one; the earlier steps: 2 × Br₂)", "what_changes": "the etchant", "here": "H"}, {"series": "A radical breaks one of a surface atom's bonds (the etchant: H; the atom's end groups: Br₃; the atom's bonds to the solid: 1; the atom that the radical attacks: the reacting one; the earlier steps: 2 × Br₂; the kind of bond: one to the solid)", "what_changes": "the surface and its site", "here": "Si(100)-(2×1), with one Br on each dimer atom; site 1; (*Si)SiBr₃; bond to *Si (a back bond)"}, {"series": "A radical breaks one of a surface atom's bonds (the etchant: H; the surface: Si(100)-(2×1), with one Br on each dimer atom; the site: 1; the atom's end groups at first: Br; the atom that the radical attacks: the reacting one; the kind of bond: one to the solid; the earlier steps' gas: Br₂)", "what_changes": "the number of earlier steps on that atom, and where an atom has unlike bonds the one that breaks", "here": "2, (*Si)SiBr₃, bond to *Si (a back bond)"}, {"series": "A radical breaks one of a surface atom's bonds (the etchant: H; the surface: Si(100)-(2×1), with one X on each dimer atom; the site: 1; the bond: to *Si (a back bond); the atom's end groups: X₃; the atom's bonds to the solid: 1; the atom that the radical attacks: the reacting one; the earlier steps: 2 × X₂)", "what_changes": "the halogen X", "here": "Br"}], "method": "The structures were to be converged with r²SCAN+rVV10 on a slab, in the DFT code, after any search for them with a learned potential.", "no_result": "The step wasn't searched, since the product of the earlier step (*Si)₂SiBr₂ + Br₂(g) → (*Si)SiBr₃ + *SiBr rearranged as it relaxed. ", "run_times": ["search for the lowest product with the learned potential PET-MAD and D3(BJ), 3 runs (82 to 84 atoms): 128 to 307 s each on 16 vCPUs (AMD EPYC, Intel Xeon).", "r²SCAN+rVV10 relaxation, with the learned potential PET-MAD choosing the steps, 7 runs (80 to 84 atoms): 28 to 39 s each on 16 vCPUs (AMD EPYC).", "r²SCAN+rVV10 single point, with a search for lower electronic states, 7 runs (80 to 84 atoms): 43 to 47 s each on 16 vCPUs (AMD EPYC).", "r²SCAN+rVV10 relaxation of a molecule in the DFT code, with the learned potential PET-MAD choosing the steps (2 atoms): 9 s on 8 vCPUs (AMD EPYC).", "r²SCAN+rVV10 single point of a molecule in the DFT code, with a search for lower electronic states (2 atoms): 12 s on 8 vCPUs (AMD EPYC)."]}